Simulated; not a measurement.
{"material": "Pm-3m YPt₃(111) on C2/c Ta₂O₅(100)", "family": "metals on semiconductors and insulators", "design": {"substrate": "Ta2O5", "film": "YPt3", "fit": 1}, "method": "One abrupt interface between two stoichiometric slabs in vacuum, at 0 K, with the film strained to the substrate. Indices are on the axes of each space group's standard setting. Each crystal was relaxed beforehand in r²SCAN+rVV10 in VASP. The learned potential PET-MAD ranked its faces and endings, and with D3 chose the arrangement, and but for magnetic metals and some other magnets set the film's thinning and inner displacements and each slab's far face, which DFT holds as they are. r²SCAN+rVV10 in our DFT code (PAW, 480 eV, dipole correction) relaxed up to 6 Å on each side of the interface, and the same atoms of each slab alone, for up to three pairs of endings. The values are those of the pair with the highest work of separation less the cost of its two cuts, which is the potential's less what the bare slabs gain in DFT. Band edges are those of the unstrained bulk crystals in HSE06, plus any spin–orbit shift from r²SCAN in VASP, lined up by the atoms' potentials in each slab's middle, and followed to the interface along any field there.", "check_against_measurements": {"summary": "The barriers were compared with published measurements on 249 pairs, whatever face was measured and with a pair's two barriers related by its measured gap, and were 0.45 eV off for electrons and 0.53 for holes (root mean square), with the largest misses on wide gaps. Their differences between two substrates under one metal beat predicting none, though for electrons only narrowly without the gaps of over 5 eV, but those between two metals on one substrate didn't: they were 0.44 eV off against 0.38, though 70% of those measured at 0.2 eV or more had the right sign. The works were compared with those of 62 pairs, mostly from liquid drops on ceramics or glass and then raised by 28% (the median by which the solid metals' calculated surface energies exceed their liquids' measured surface tensions), and were 0.76 J/m² too high on average, most of all on nitrides, SiC and diamond, and their differences were worse than predicting none (1.04 against 0.54 J/m²). The dipole is unchecked. Where two metals' barriers were calculated to differ by 0.65 eV or more, the measured difference was typically a third of that, so a ranking of metals is the calculation's, and may not hold in real contacts. The 25 electron barriers that were calculated at 0.6 eV or less, with 1.5 eV or more for holes, were 0.5 eV too low on average. About a fifth of the library was added after this comparison: most of its magnets, ordered alloys and semimetals, every crystal of over 24 atoms, and those with Pr, Nd or a noble gas. Eleven electron barriers with those metals, seven of them Cr's, were then 0.77 eV off, or 0.43 without Cr on BN, which was 2.2 eV too low. Three more were stopped unfinished.", "properties": {"electron barrier": {"bar": "missed, with an error in a change of substrate of 0.63 eV, against a bar of 0.40 and 1.31 for predicting no change", "least_change_taken_as_resolved": "0.65 eV"}, "hole barrier": {"bar": "missed, with an error in a change of substrate of 0.80 eV, against a bar of 0.40 and 1.71 for predicting no change", "least_change_taken_as_resolved": "0.8 eV"}}, "failed": {"a barrier's change between two metals on one substrate": "an error of 0.44 eV, against a bar of 0.40 and 0.38 for predicting no change", "work of separation": "an error in a change of 1.04 J/m², against a bar of 0.45 and 0.54 for predicting no change"}}, "known_limit": "Against measurements of liquid metals on crystals with a gap, this method's works of separation did worse than predicting no change. They are those of ideal, clean faces, and can be many times the measured ones, above all on diamond, SiC and nitrides. Our DFT code often warns that a k-mesh, which is shifted off Γ, lacks the crystal's symmetry. For 107 bulk crystals with that warning, the HSE06 gaps were within 0.1 eV of VASP's. Its effect on the slabs is untested.", "warnings": ["This is the B form of Ta₂O₅, which is made under pressure, and not the form of usual films.", "Nothing tests how far the two crystals would react in time, or whether this interface could be grown. Other faces, endings or oxygen contents can give very different values."], "substrate": {"formula": "Ta2O5", "space_group": "C2/c", "lattice_lengths_A": [12.798, 4.838, 5.511], "face": "(100)", "cells_in_the_ending": 1, "outer_planes_before_relaxing": "O₂, Ta₂ at 0.8 Å, O₂ at 1.2 Å, O₂ at 2.5 Å", "on_the_relaxed_bare_face": "each element's outermost atom lies at a depth of 0.0 Å for O and 0.8 Å for Ta", "hse06_gap_eV": 4.69, "r2scan_rvv10_gap_without_spin_orbit_coupling_eV": 3.68, "spin_orbit_coupling_included": true, "bare_ionisation_energy_eV": 8.86, "bare_electron_affinity_eV": 4.17}, "film": {"formula": "YPt3", "space_group": "Pm-3m", "lattice_lengths_A": [4.088, 4.088, 4.088], "face": "(111)", "cells_in_the_ending": 1, "outer_planes_before_relaxing": "YPt₃, YPt₃ at 2.4 Å", "on_the_relaxed_bare_face": "each element's outermost atom lies at a depth of 0.0 Å for Y and 0.4 Å for Pt", "note": "The lattice lengths are the unstrained crystal's, and the bare levels the strained film's.", "bare_work_function_eV": 4.1}, "fit": "2 cells of YPt₃(111) on 2 of Ta₂O₅(100), with [10-1] along [001], in 53.3 Å² and 124 atoms; the film is strained by −3.4% and −4.7% in the plane and +3.3% along its normal", "values": {"electron_barrier_eV": 0.93, "hole_barrier_eV": 3.75, "work_of_separation_J_per_m2": 1.39, "shortest_distance_across_A": 2.18, "interface_dipole_eV": -1.01}, "standard_errors": {}, "definitions": {"electron_barrier_eV": "The substrate's conduction edge less the Fermi level.", "hole_barrier_eV": "The Fermi level less the substrate's valence edge.", "work_of_separation_J_per_m2": "The energy to part the interface into two relaxed slabs, with the film still strained.", "shortest_distance_across_A": "The shortest distance between an atom of the substrate and one of the film.", "interface_dipole_eV": "How far joining raises the film's levels against the substrate's, from where a common vacuum level puts them."}, "search": ["the learned potential PET-MAD, with D3's dispersion, relaxed 32 placings, and has a work of separation of 1.46 J/m² for this one", "Ta₂O₅ ends, before relaxing and in one cell of its face, in O₂, Ta₂ at 0.8 Å, O₂ at 1.2 Å, O₂ at 2.5 Å", "YPt₃ ends, before relaxing and in one cell of its face, in YPt₃, YPt₃ at 2.4 Å"], "other_endings": [], "bonding": "shortest distance across 2.18 Å (Pt–O, the film's atom first); contacts within 1.17 times their covalent radii and 0.7 Å of both atoms' shortest: Pt–O 3.8 per nm² at 2.18–2.19 Å, Y–O 3.8 per nm² at 2.21 Å, Pt–Ta 7.5 per nm² at 2.96–3.35 Å", "structure": {"cell_A": [[0.0, 5.511, 0.0], [-9.676, 0.0, 0.0], [0.0, 0.0, 43.2]], "symbols": "O O Ta Ta O O O O O O Ta Ta O O O O Ta Ta O O O O O O Ta Ta O O O O Ta Ta O O O O O O Ta Ta O O O O Ta Ta O O O O O O Ta Ta O O O O Ta Ta O O O O O O Ta Ta O O O O Ta Ta O O O O O O Ta Ta O O Y Pt Pt Pt Y Pt Pt Pt Y Pt Pt Pt Y Pt Pt Pt Y Pt Pt Pt Y Pt Pt Pt Y Pt Pt Pt Y Pt Pt Pt Y Pt Pt Pt Y Pt Pt Pt", "substrate_atoms": 84, "positions_from_the_learned_potential_A": [[-4.7, 5.14, 6.65], [-0.15, 2.39, 6.65], [-3.76, 3.65, 7.46], [-1.08, 0.89, 7.45], [-2.57, 2.12, 7.46], [-2.28, 4.88, 7.46], [-0.5, 0.99, 9.25], [-4.35, 3.74, 9.25], [-2.14, 2.86, 10.59], [-2.7, 0.11, 10.59], [-1.19, 1.34, 10.98], [-3.64, 4.09, 10.98], [-0.35, 5.05, 11.8], [-4.49, 2.29, 11.8], [-2.07, 1.22, 12.9], [-2.77, 3.98, 12.9], [-1.23, 4.94, 13.72], [-3.61, 2.19, 13.72], [-0.27, 3.41, 14.1], [-4.56, 0.66, 14.1], [-2.88, 2.55, 15.45], [-1.96, 5.3, 15.45], [-4.56, 4.44, 16.79], [-0.27, 1.68, 16.79], [-3.61, 2.91, 17.18], [-1.23, 0.15, 17.18], [-2.77, 1.12, 18.0], [-2.07, 3.88, 18.0], [-4.49, 2.8, 19.12], [-0.35, 0.04, 19.12], [-3.63, 0.98, 19.87], [-1.2, 3.74, 19.9], [-2.7, 4.97, 20.32], [-2.15, 2.22, 20.32], [-0.5, 4.11, 21.67], [-4.39, 1.33, 21.62], [-2.24, 0.27, 23.26], [-2.6, 3.01, 23.17], [-1.16, 4.21, 23.42], [-3.71, 1.47, 23.34], [-0.17, 2.71, 24.27], [-4.67, 5.5, 24.27], [-9.54, 5.14, 6.65], [-4.99, 2.39, 6.65], [-8.6, 3.65, 7.46], [-5.92, 0.89, 7.45], [-7.41, 2.12, 7.46], [-7.12, 4.88, 7.46], [-5.33, 0.99, 9.25], [-9.18, 3.74, 9.25], [-6.98, 2.86, 10.59], [-7.54, 0.11, 10.59], [-6.03, 1.34, 10.98], [-8.48, 4.09, 10.98], [-5.19, 5.05, 11.8], [-9.33, 2.29, 11.8], [-6.91, 1.22, 12.9], [-7.6, 3.98, 12.9], [-6.07, 4.94, 13.72], [-8.44, 2.19, 13.72], [-5.11, 3.41, 14.1], [-9.4, 0.66, 14.1], [-7.72, 2.55, 15.45], [-6.8, 5.3, 15.45], [-9.4, 4.44, 16.79], [-5.11, 1.68, 16.79], [-8.44, 2.91, 17.18], [-6.07, 0.15, 17.18], [-7.6, 1.12, 18.0], [-6.91, 3.88, 18.0], [-9.33, 2.8, 19.11], [-5.19, 0.04, 19.12], [-8.47, 0.98, 19.87], [-6.04, 3.74, 19.91], [-7.55, 4.98, 20.32], [-6.98, 2.22, 20.32], [-5.36, 4.13, 21.69], [-9.22, 1.4, 21.62], [-7.03, 0.4, 23.19], [-7.49, 3.13, 23.26], [-6.02, 4.31, 23.44], [-8.54, 1.54, 23.34], [-4.99, 2.73, 24.16], [-9.47, 5.49, 24.15], [-1.71, 2.81, 36.55], [-4.13, 1.44, 36.08], [-1.7, 0.06, 36.07], [-4.13, 4.18, 36.08], [-4.94, 2.81, 33.68], [-2.52, 4.18, 33.72], [-4.97, 0.06, 33.72], [-2.52, 1.45, 33.72], [-3.34, 0.06, 31.29], [-0.92, 1.43, 31.29], [-3.34, 2.81, 31.29], [-0.92, 4.19, 31.29], [-1.72, 2.82, 28.83], [-4.14, 1.43, 28.88], [-1.69, 0.06, 28.89], [-4.13, 4.19, 28.89], [-4.81, 2.83, 26.37], [-2.34, 4.22, 26.39], [-4.72, 0.07, 26.47], [-2.39, 1.46, 26.43], [-6.55, 0.06, 36.55], [-8.97, 4.2, 36.08], [-6.54, 2.81, 36.07], [-8.97, 1.43, 36.08], [-0.1, 0.06, 33.68], [-7.35, 1.42, 33.72], [-0.13, 2.81, 33.72], [-7.35, 4.2, 33.72], [-8.18, 2.81, 31.29], [-5.76, 4.19, 31.29], [-8.17, 0.06, 31.29], [-5.76, 1.43, 31.29], [-6.56, 0.05, 28.82], [-8.97, 4.18, 28.87], [-6.53, 2.81, 28.88], [-8.97, 1.44, 28.88], [-9.63, 0.07, 26.36], [-7.22, 1.45, 26.43], [-9.6, 2.82, 26.46], [-7.18, 4.2, 26.37]], "relaxed_positions_A": [[-4.7, 5.14, 6.65], [-0.15, 2.39, 6.65], [-3.76, 3.65, 7.46], [-1.08, 0.89, 7.45], [-2.57, 2.12, 7.46], [-2.28, 4.88, 7.46], [-0.5, 0.99, 9.25], [-4.35, 3.74, 9.25], [-2.14, 2.86, 10.59], [-2.7, 0.11, 10.59], [-1.19, 1.34, 10.98], [-3.64, 4.09, 10.98], [-0.35, 5.05, 11.8], [-4.49, 2.29, 11.8], [-2.07, 1.22, 12.9], [-2.77, 3.98, 12.9], [-1.23, 4.94, 13.72], [-3.61, 2.19, 13.72], [-0.27, 3.41, 14.1], [-4.56, 0.66, 14.1], [-2.88, 2.55, 15.45], [-1.96, 5.3, 15.45], [-4.56, 4.44, 16.79], [-0.27, 1.68, 16.79], [-3.61, 2.91, 17.18], [-1.23, 0.15, 17.18], [-2.77, 1.12, 18.0], [-2.07, 3.88, 18.0], [-4.5, 2.81, 19.11], [-0.35, 0.05, 19.1], [-3.64, 1.01, 19.88], [-1.18, 3.77, 19.96], [-2.7, 5.0, 20.31], [-2.16, 2.25, 20.31], [-0.5, 4.1, 21.7], [-4.43, 1.33, 21.61], [-2.25, 0.29, 23.19], [-2.62, 3.02, 23.08], [-1.23, 4.21, 23.5], [-3.72, 1.47, 23.33], [-0.17, 2.68, 24.24], [-4.68, 5.53, 24.23], [-9.54, 5.14, 6.65], [-4.99, 2.39, 6.65], [-8.6, 3.65, 7.46], [-5.92, 0.89, 7.45], [-7.41, 2.12, 7.46], [-7.12, 4.88, 7.46], [-5.33, 0.99, 9.25], [-9.18, 3.74, 9.25], [-6.98, 2.86, 10.59], [-7.54, 0.11, 10.59], [-6.03, 1.34, 10.98], [-8.48, 4.09, 10.98], [-5.19, 5.05, 11.8], [-9.33, 2.29, 11.8], [-6.91, 1.22, 12.9], [-7.6, 3.98, 12.9], [-6.07, 4.94, 13.72], [-8.44, 2.19, 13.72], [-5.11, 3.41, 14.1], [-9.4, 0.66, 14.1], [-7.72, 2.55, 15.45], [-6.8, 5.3, 15.45], [-9.4, 4.44, 16.79], [-5.11, 1.68, 16.79], [-8.44, 2.91, 17.18], [-6.07, 0.15, 17.18], [-7.6, 1.12, 18.0], [-6.91, 3.88, 18.0], [-9.33, 2.81, 19.1], [-5.19, 0.04, 19.11], [-8.47, 1.01, 19.88], [-6.02, 3.78, 19.96], [-7.54, 5.0, 20.31], [-7.0, 2.25, 20.32], [-5.37, 4.1, 21.71], [-9.28, 1.38, 21.59], [-7.05, 0.38, 23.1], [-7.51, 3.1, 23.18], [-6.08, 4.3, 23.5], [-8.56, 1.51, 23.31], [-4.97, 2.75, 24.15], [-9.48, 5.48, 24.13], [-1.62, 2.83, 36.51], [-4.04, 1.46, 36.03], [-1.61, 0.08, 36.03], [-4.04, 4.2, 36.03], [-4.85, 2.83, 33.64], [-2.42, 4.19, 33.68], [-4.87, 0.08, 33.68], [-2.43, 1.47, 33.68], [-3.25, 0.08, 31.24], [-0.83, 1.45, 31.24], [-3.25, 2.83, 31.24], [-0.83, 4.21, 31.24], [-1.65, 2.85, 28.77], [-4.07, 1.44, 28.83], [-1.63, 0.09, 28.83], [-4.07, 4.21, 28.83], [-4.8, 2.83, 26.35], [-2.33, 4.25, 26.27], [-4.72, 0.07, 26.41], [-2.4, 1.48, 26.39], [-6.46, 0.08, 36.51], [-8.88, 4.22, 36.03], [-6.45, 2.83, 36.03], [-8.88, 1.45, 36.03], [-0.01, 0.08, 33.64], [-7.26, 1.44, 33.68], [-0.04, 2.83, 33.68], [-7.26, 4.22, 33.68], [-8.09, 2.83, 31.24], [-5.67, 4.21, 31.24], [-8.08, 0.08, 31.24], [-5.67, 1.45, 31.24], [-6.49, 0.06, 28.76], [-8.91, 4.21, 28.8], [-6.48, 2.82, 28.84], [-8.9, 1.46, 28.83], [-9.62, 0.1, 26.34], [-7.23, 1.47, 26.39], [-9.59, 2.86, 26.4], [-7.17, 4.21, 26.26]], "largest_force_eV_per_A": 0.052}, "run_times": ["structure search with the learned potential PET-MAD and D3 (124 atoms): 377 s on 16 vCPUs (AMD EPYC).", "r²SCAN+rVV10 potentials and edges of a bulk crystal in our DFT code (14 atoms): 9 s on 16 vCPUs (Intel Xeon).", "HSE06 band edges of a bulk crystal in our DFT code (14 atoms): 10 s on 16 vCPUs (AMD EPYC).", "r²SCAN+rVV10 relaxation of a slab in our DFT code, 3 runs (40 to 124 atoms): 56 to 301 s each on 16 vCPUs (AMD EPYC).", "r²SCAN+rVV10 single point of a slab in our DFT code, 3 runs (40 to 124 atoms): 60 to 279 s each on 16 vCPUs (AMD EPYC, Intel Xeon)."]}